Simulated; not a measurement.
{"property": "nucleation of a metal on a surface: a small cluster, flat against heaped", "metal": "Zn", "atoms": 4, "substrate": "TiN(111), with a full layer of F in the places of the next N", "series": ["Zn clusters on TiN(111), with a full layer of F in the places of the next N, by the number of atoms", "Clusters of 4 atoms on TiN(111), with a full layer of F in the places of the next N, by the metal", "Clusters of 4 Zn atoms, by the substrate"], "slab": "The slab was cut from the bulk crystal, with 7 atomic layers, of which 4 are Ti. The lowest 3 are held at the bulk's places. A held layer of O covers its back. Its cell has 108 atoms. The full, ordered layer is an idealised ending.", "method": "Plane-wave PAW DFT, with a dipole correction, a 3×3 k-mesh and 0.15 eV of Gaussian smearing, from which the energies are extrapolated to none. r²SCAN+rVV10 (cutoff 570 eV) chose the structures. RPBE (510 eV) and PBEsol (510 eV) relaxed those again wherever they give a value, with no wider search. All are on r²SCAN+rVV10's lattice. In the DFT code each final energy had a search for lower electronic states with collinear spins, which doesn't try every magnetic order. There is no spin–orbit, zero-point or thermal term, and no vibrations were calculated. The free atom is in each method's lowest state, which needn't be the real atom's.", "search": "The learned potentials PET-MAD-S v1.6.0 and PET-OMat-S v1.0.0 (with D3) and a third one relaxed 450 random, grown and altered starts, and any that split or came within 4.3 Å of its periodic image was dropped. r²SCAN+rVV10 at 450 eV on a 2×2 k-mesh shifted off Γ began to relax 15 of their low structures, and went on with 8, of which 4 had the full settings. A potential also chose some of the relaxations' steps, but every structure here ends on DFT's own forces (at most 0.06 eV/Å, or 0.08 in the other relaxed methods).", "definitions": "A cluster is heaped if an atom sits on top of others, or stands over 1.2 Å above one and clearly further from the slab, so an upright one counts. Any other is called flat, and can be tilted, puckered or even three-dimensional. Either may be a saddle. One under which a bond of the slab has parted counts apart, as reacted. Reactions, alloying and defects weren't searched for. But for their difference, the energies are of the lower of flat and heaped, and a positive binding is a gain.", "known_errors": "This method missed our own marks against measurements. In r²SCAN+rVV10, dimers' binding on metals had a median error of 47% (0.09 eV; always guessing the measured median gives 34%), too strong in 6 of 14, with the right sign in 10 of 11 changes over 0.1 eV. Lone atoms' binding, nearly all on metals, had a median error of 26% (0.53 eV; always guessing the measured median gives 15%), too strong in 21 of 26, with the right sign in 48 of 62 changes over 0.1 eV. Whether the flat cluster of six is the lower gave the observed wetting in 50 of 59 pairs, and wrongly said 'wets' in 9 and 'does not wet' in 0, while guessing that metals alone are wetted gets 50. No nitride, silica or passivated face was among these. A search of twice the effort from another seed, on 25 random pairs of this sort, ended over 0.1 eV lower for 8 of 129 structures and as much higher for 1 (by at most 1.2 eV, or 11% of that one's binding against free atoms). It found 6 forms that the first hadn't, and missed 3. With a denser mesh (and a metal one layer thicker) or a wider sheet, the binding per atom of 12 clusters of four against free atoms moved by at most 0.09 eV (2%). Heaped less flat moved by at most 0.11 eV (10% of its mean size), but for one case whose new search missed the lowest heap, by 2.0 eV.", "energies_eV": {"heaped less flat, for the whole cluster (positive if flat is lower)": {"r²SCAN+rVV10": -0.6, "RPBE": -0.32, "PBEsol": -0.7}, "binding per atom, against lone adatoms": {"r²SCAN+rVV10": 0.34, "RPBE": 0.1, "PBEsol": 0.38}, "binding of the last atom, against a lone adatom": {"r²SCAN+rVV10": 0.82, "RPBE": 0.34, "PBEsol": 0.96}, "energy per atom over the bulk metal": {"r²SCAN+rVV10": 1.23, "RPBE": 0.62, "PBEsol": 1.18}, "binding per atom, against free atoms": {"r²SCAN+rVV10": 0.45, "RPBE": 0.12, "PBEsol": 0.4}, "binding against two clusters, of 2 and 2 atoms": {"r²SCAN+rVV10": 1.15, "RPBE": 0.4, "PBEsol": 1.27}}, "agreement_on_the_sign": {"heaped less flat, for the whole cluster (positive if flat is lower)": "all 3 methods agree", "binding per atom, against lone adatoms": "all 3 methods agree"}, "structures_in_r²SCAN+rVV10": {"surface_cell_ang": [[10.35, 0.0], [-5.17, 8.96]], "flat": {"shape": "planar", "raised_atoms": 0, "distances_between_neighbours_ang": [2.62, 2.86, 2.87, 2.94, 2.94], "each_atom's_nearest_in_the_slab_ang": ["F 3.21", "F 3.35", "F 3.21", "F 3.32"], "heights_over_the_clean_slab's_highest_atom_but_H_ang": [2.86, 2.91, 2.86, 2.91], "largest_move_of_a_slab_atom_but_H_ang": 0.01, "bader_charge_e": 0.13, "atoms'_Hirshfeld_moments_muB": [0.0, 0.0, 0.0, 0.0], "moment_of_the_cell_muB": 0.0, "work_function_eV": 4.39, "binding_within_the_cluster_lifted_off_and_frozen_eV": 0.67, "binding_of_that_frozen_cluster_to_the_slab_eV": 0.55, "distance_to_its_periodic_image_ang": 5.2, "atoms_from_its_middle_ang": ["Zn -0.05 1.31 -0.02", "Zn -2.57 -0.06 0.03", "Zn 0.01 -1.31 -0.02", "Zn 2.61 0.06 0.02"], "nearest_slab_atoms_ang": ["F -0.71 -0.02 -2.88", "F 1.86 1.47 -2.89", "F -3.31 -1.52 -2.89", "F -0.72 2.97 -2.87", "F -3.31 1.48 -2.88", "F 1.86 -1.51 -2.88", "F -0.72 -3.00 -2.87", "F 4.46 -0.02 -2.88"]}, "heaped": {"shape": "three-dimensional", "raised_atoms": 1, "distances_between_neighbours_ang": [2.6, 2.6, 2.6, 2.6, 2.6, 2.61], "each_atom's_nearest_in_the_slab_ang": ["F 3.40", "F 3.39", "F 5.18", "F 3.40"], "heights_over_the_clean_slab's_highest_atom_but_H_ang": [2.98, 2.98, 5.11, 2.98], "largest_move_of_a_slab_atom_but_H_ang": 0.06, "bader_charge_e": 0.1, "atoms'_Hirshfeld_moments_muB": [0.0, 0.0, 0.0, 0.0], "moment_of_the_cell_muB": 0.0, "work_function_eV": 4.39, "binding_within_the_cluster_lifted_off_and_frozen_eV": 1.44, "binding_of_that_frozen_cluster_to_the_slab_eV": 0.37, "distance_to_its_periodic_image_ang": 8.1, "atoms_from_its_middle_ang": ["Zn 1.49 -0.13 -0.53", "Zn -0.86 -1.23 -0.53", "Zn 0.00 0.00 1.60", "Zn -0.63 1.36 -0.53"], "nearest_slab_atoms_ang": ["F 0.00 -0.01 -3.58", "F -0.02 2.98 -3.50", "F -2.59 -1.52 -3.50", "F 2.59 -1.50 -3.50", "F 2.59 1.47 -3.50", "F -2.59 1.49 -3.50", "F -0.02 -3.00 -3.50"]}}, "lone_adatom": {"binding_against_the_free_atom_eV": {"r²SCAN+rVV10": 0.11, "RPBE": 0.02, "PBEsol": 0.02}, "in_r²SCAN+rVV10": {"each_atom's_nearest_in_the_slab_ang": ["F 3.38"], "heights_over_the_clean_slab's_highest_atom_but_H_ang": [2.92], "largest_move_of_a_slab_atom_but_H_ang": 0.04, "bader_charge_e": 0.04, "atoms'_Hirshfeld_moments_muB": [0.0], "moment_of_the_cell_muB": 0.0, "work_function_eV": 4.33}}, "free_atom's_unpaired_electrons": {"r²SCAN+rVV10": 0.0, "RPBE": 0.0, "PBEsol": 0.0}, "bulk_metal_cohesive_energy_eV": {"r²SCAN+rVV10": 1.69, "RPBE": 0.74, "PBEsol": 1.58}, "clean_slab_in_r²SCAN+rVV10": {"work_function_eV": 4.28}, "other_runs": "Those of the lone adatom, the clean slab and the other references are in this pair's record of two atoms, and each smaller cluster's in its own.", "run_times": ["relaxations with a learned potential, and not DFT, 4 runs (112 atoms): 1 to 18 s each on one shared H100.", "search for a cluster's structures on the learned potential PET-MAD-S v1.6.0 (112 atoms): 299 s on 8 vCPUs (Intel Xeon).", "search for a cluster's structures on the learned potential PET-OMat-S v1.0.0 (112 atoms): 346 s on 8 vCPUs (Intel Xeon).", "r²SCAN+rVV10 points of a first look at a cluster (first steps chosen on PET-MAD-S v1.6.0, corrected to them), in the DFT code, 5 runs (112 atoms): 19 to 20 s each on one H100.", "r²SCAN+rVV10 points of a first look at a cluster (first steps chosen on PET-OMat-S v1.0.0, corrected to them), in the DFT code, 8 runs (112 atoms): 17 to 25 s each on one H100.", "r²SCAN+rVV10 points of a first look at a cluster, in the DFT code, 2 runs (112 atoms): 11 to 12 s each on one H100.", "r²SCAN+rVV10 points that relax a cluster (first steps chosen on PET-MAD-S v1.6.0, corrected to them), in the DFT code, 3 runs (112 atoms): 20 to 30 s each on one H100.", "r²SCAN+rVV10 points that relax a cluster (first steps chosen on PET-OMat-S v1.0.0, corrected to them), in the DFT code (112 atoms): 20 s on one H100.", "r²SCAN+rVV10 points that relax a cluster, in the DFT code, 2 runs (112 atoms): 13 to 20 s each on one H100.", "r²SCAN+rVV10 points that relax a cluster, with the search for lower states (first steps chosen on PET-MAD-S v1.6.0, corrected to them), in the DFT code, 3 runs (112 atoms): 56 to 60 s each on one H100.", "r²SCAN+rVV10 points that relax a cluster, with the search for lower states, in the DFT code (112 atoms): 57 s on one H100.", "RPBE points that relax a cluster, with the search for lower states (first steps chosen on PET-MAD-S v1.6.0, corrected to them), in the DFT code (112 atoms): 57 s on one H100.", "PBEsol points that relax a cluster, with the search for lower states (first steps chosen on PET-MAD-S v1.6.0, corrected to them), in the DFT code (112 atoms): 33 s on one H100.", "r²SCAN+rVV10 single points of a cluster lifted off its slab, with the search for lower states, in the DFT code, 2 runs (4 atoms): 9 to 12 s each on one H100.", "RPBE points that relax a cluster, with the search for lower states, in the DFT code (112 atoms): 51 s on one H100.", "PBEsol points that relax a cluster, with the search for lower states, in the DFT code (112 atoms): 35 s on one H100."]}